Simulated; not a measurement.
{"formula": "Ba5BiAt5", "space_group": "C2/m", "property": "plasma frequency and Fermi velocity", "method": {"name": "r²SCAN+rVV10", "program": "The DFT code and BoltzTraP2 26.3.1", "known_error": "In our tests on 28 metals, its plasma frequencies missed the measured ones by 13% in the median and were mostly too high, most of all in the magnets Fe and FeSn, at 1.7 and 2.6 times the measured."}, "notes": ["BoltzTraP2 interpolated the bands from 826 irreducible k-points. The sums over the Fermi surface are at 300 K, without spin–orbit coupling. The plasma frequency is Drude's, unscreened. All electrons are taken to have one mean free path λ, which isn't calculated. Correlations that make electrons heavier are left out.", "The remaining notes are on the crystal's structure and ground state.", "Nearly all the compounds of At from which the hull is built are copies of like elements' compounds, so a missing competing phase is likelier than usual.", "Spin–orbit coupling, left out unless a result names it, is strong in At. In our r²SCAN tests it raised four astatides' formation energies by 0.2 eV per At atom, lowered KAtF₄'s by as much, and narrowed the astatides' gaps by up to 0.9 eV."], "structure": {"cell": {"a": 15.684, "b": 7.093, "c": 10.089, "beta": 108.84}, "sites": [["Ba", "2a", 0, 0, 0], ["Ba", "4i", 0.3336, 0, 0.1526], ["Ba", "4i", 0.3421, 0, 0.6806], ["Bi", "2b", 0, 0.5, 0], ["At", "2d", 0, 0.5, 0.5], ["At", "4i", 0.1562, 0, 0.8085], ["At", "4i", 0.1654, 0, 0.3442]], "relaxed_in": "r²SCAN+rVV10", "starting_structure": "a guess, made by putting other elements into another crystal's structure, with its cell estimated from like compounds, by learned potentials and a fit to DFT's volumes"}, "values": {"plasma_frequency_eV": 2.43, "rms_fermi_velocity_1e5_m_per_s": 4.79, "resistivity_times_mean_free_path_1e-16_ohm_m2": 41.1, "lowest_plasma_frequency_eV": 2.02, "highest_plasma_frequency_eV": 2.93, "resistivity_times_mean_free_path_along_best_axis_1e-16_ohm_m2": 29.8, "resistivity_times_mean_free_path_along_worst_axis_1e-16_ohm_m2": 56.1}, "ground_state": {"method": "r²SCAN+rVV10", "program": "dft", "energy_above_hull_meV_per_atom": 23, "magnetic_order": "none"}, "notes_on_the_results": {"notes": ["The plasma frequency is 2.93 eV along b, 2.25 at 3° from a and 2.02 at 3° from the normal to the ab plane, with a root mean square of 2.43. On their own k-mesh, these sums have 0.48 states per eV and atom at the Fermi level.", "The resistivity times λ is 29.8 × 10⁻¹⁶ Ω m² along b, 46.2 at 8° from a and 56.1 at 8° from the normal to the ab plane, with a harmonic mean of 41.1."]}, "run_times": {"this_property": ["r²SCAN+rVV10 single point with band energies, 7 runs (11 atoms, 100 k-points): from 48 s (bands at 320 k-points) to 5.1 min (bands at 826 k-points) on 16 vCPUs, summing to 18 min.", "BoltzTraP2, band interpolation and Boltzmann transport, 4 runs (11 atoms, 5 bands): from 2 s (134 irreducible k-points) to 4 s (826 irreducible k-points) on 4 vCPUs (AMD EPYC), summing to 12 s.", "Together these used 4.8 vCPU-hours."]}}